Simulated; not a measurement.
{"series": "Thermal ALD from Ni(CH2CHCH2)Cp and SiH4 and then H2", "what_changes": "the film or its face", "about": "These values are gathered from the members' own records, and the series may have further members that aren't given here. A pair of members is compared in the methods that have both. The methods disagree on it if two put it in opposite orders, each by more than any stated margin, and it's otherwise too close to tell if one is within that margin. Signs are counted likewise. A percentage is null where the mean size is within the margin. Agreement between methods doesn't show that they're right.", "quantities": [{"quantity": "the lowest temperature at which the film grows, limited or not, in K", "methods_and_checks": ["Our own mean-field simulations of thermal ALD on one face of the film, every 25 °C from 50 to 650 °C, with rate constants from plane-wave DFT: rev-vdW-DF2's structures and vibrations, and each functional's single points. Doses are 10 Pa of the precursor for 2 s and 100 Pa of each co-reactant for 10 s. optB88-vdW is close kin to rev-vdW-DF2, and RPBE has no dispersion, which can give a molecule a false barrier to landing. The model has only the film's own surface and buries free carbon only where a quantity says so, so it can miss the decomposition that ends a real window. It assumes that by-products never return, so that an uphill cycle can run, that a dose of Si or B limits itself, and that just one layer of a compound film can react in a cycle, and mixes freely. It also assumes that H and a co-reactant's own species don't crowd the precursor's, though in DFT's layers they do. Many windows rest on that, so a note gives rev-vdW-DF2's value with shared crowding where it differs. Each cycle has its own list of steps, whose choice can change a carbon-bearing precursor's growth hundreds of times, and decide whether there is any. A full layer can jam, since a step's products need their whole size in it, which can give a false lack of growth. Growth can be very sensitive to those sizes: making one residue 7% smaller cut one cycle's a hundredfold, and giving fragments that differ only in H their own sizes, in place of one, moved some onsets by over 200 K, in several functionals alike. Growth counts as the film's where it's near its composition, the precursor doesn't go on depositing with its residues, and no one foreign solid stays favoured, with over one atom a nm² of its foreign elements on the face, through all the doses (in unlimited growth, the precursor's) of the last cycle, or of most of the last ones where they swing. One usually is after some dose, so a real film may be impure. Growth doesn't count as self-limited where a longer dose of the precursor, or of a co-reactant with Al or Zn, was found to raise the deposit steeply, to several layers. All four functionals put every checked deposition from a halide, a carbonyl or RuO4 too far uphill, by about half of its enthalpy's mean size, so a lack of growth, or etching, may be false even where they agree. This model missed our pass mark against published processes (70% of each outcome right, and temperatures within 50 K, better than guessing their median and 75% in order). So did an earlier version, whose cases guided its changes. It ran at its own doses, on flat faces, and is fitted to no case, but wasn't built blind to any. Growth counted, self-limited or not, at any temperature that the paper tried, unless one foreign solid stayed favoured. The figures are rev-vdW-DF2's. Its new cases are too few for a pass. Of 6 processes that grew the metal, it grew it in 3, but all of those are just old cases with one more dose. In 6 that grew an oxide or a nitride, it grew no metal, but nothing else either. For 7 precursors, its temperatures of decomposition were a mean 219 K from the published ones (42% of the absolute temperature; +162 K with its sign), or 120 K (23%; +40 K) if their carbon can become graphite, against 85 K for guessing their median. Many of the published ones are only upper bounds, and one is disputed. On the old cases, which are no test of the changes, it grew the metal in 19 of the 24 that did (RPBE in 4, and rev-vdW-DF2 in 2 if every adsorbate crowds every other), and wrongly in 3 of the 11 that didn't. It was off by 78 K (16%; +58 K) in 18 lowest reported temperatures of growth, against 47 K for guessing, and by 267 K (50%; +255 K) in 8 of decomposition, or 126 K (24%; +37 K) with graphite, against 86 K. Temperatures outside 50 to 650 °C count as those ends, and without graphite 9 of the 15 precursors didn't decompose below 650 °C. Most of the processes that grew the metal burn the ligands of Ru, Rh or Ir, and none confirms the model's growth from a chloride, or of a silicide or an aluminide. The model also missed our pass mark on published processes for Co, Cu, Ni, Pt, W and four nitrides, with no silicide or aluminide among them. They were listed beforehand, but the model was then changed after runs on closely related cycles, and a few weren't calculated. In rev-vdW-DF2 it grew the metal in 13 of 15 that did (7 if every adsorbate crowds every other, and 4 in RPBE), though two of those were only a Cu precursor's own decomposition. The count stayed at 13 until more of nitrogen's steps were added, which made it 14, but that came after these results had been seen, so the gain is no test. It grew the metal in just 2 of 12 more that had been set aside as poorer tests. It grew a conducting nitride in 2 of 10 that did, and only from 450 °C. Of 28 that gave an oxide, another nitride or nothing, it wrongly grew the conductor in 11 (4 with that crowding), and nothing in 14. With O₂ or O₃ as the only co-reactant, all 12 processes of Co, Cu, Ni and W really gave oxides, but it gave the metal in 7. It was off by a mean 122 K (23% of the absolute temperature; +89 K with its sign) in 11 lowest reported temperatures of growth, most of all on the nitrides, against 79 K for guessing their median. In 11 temperatures of decomposition, many only bounds and none on Cu or Ni, it was off by 264 K (51%; +264 K), or 135 K (26%; +84 K) with graphite, against 66 K. Those figures count as 650 °C the 2 that didn't grow below that, and the 7 that didn't decompose (1 with graphite)."], "members": [{"member": "NiSi(010)", "note": "None up to 923 K in rev-vdW-DF2, r²SCAN+rVV10 and RPBE. Perhaps lower in optB88-vdW. With shared crowding, 323 K. The cycles already deposit from 348 K in RPBE (solid SiC), and only the favouring of that solid keeps this from counting. How much of it would form wasn't calculated. Any metal from the precursor by itself grows at this compound face's rates, though it would soon cover the face, so such growth may be false. As the precursor lands, a ligand already lets go of much of its hold on the metal, so its binding includes that, and its first barriers aren't those of the whole molecule. Whether a search finds such a form is partly chance, and can make similar precursors' binding differ by over 2 eV. The precursor's carbon has no sink in the model's main runs, so any that stays shuts the face, and limits the growth by assumption. A lack of deposition by the precursor alone, or a window's upper end, is therefore no sign that it's stable. In the other limit, if its carbon can also become graphite with no barrier, which may be too easy, the precursor alone first goes on depositing at 175 °C in rev-vdW-DF2. Only bare C atoms and chains become graphite, so any other fragments can jam the face, and delay that by over 100 K. Growth counts as self-limited at 550 to 575 °C in r²SCAN+rVV10; 475 °C in RPBE, though it's unlimited at a lower temperature. Only thresholds tell the two apart, so it may still rise in step with the dose. At 225 °C in optB88-vdW the cycles don't settle, but swing, and their mean is given. Such swings need the model's uniform layer, and may not be real. In rev-vdW-DF2 at 350 to 400 °C a dose converts or removes nearly all of the main solid in the one layer within reach, so with a deeper reach it might go on. Near or below the simulated amounts of Ni*, DFT's layers rebuild the face or react, so their saturation is unsure, and a real face may go on reacting.", "optB88-vdW": 323.0}, {"member": "NiSi(111)", "note": "None up to 923 K in rev-vdW-DF2, r²SCAN+rVV10, optB88-vdW and RPBE. The cycles already deposit from 598 K in RPBE (solid C), and only the favouring of that solid keeps this from counting. How much of it would form wasn't calculated. The precursor's carbon has no sink in the model's main runs, so any that stays shuts the face, and limits the growth by assumption. A lack of deposition by the precursor alone, or a window's upper end, is therefore no sign that it's stable. In the other limit, if its carbon can also become graphite with no barrier, which may be too easy, the precursor alone still stops up to 650 °C in rev-vdW-DF2. Other residues, or fragments that don't reach bare C, can still shut the face, so that is no sign of stability either. "}, {"member": "NiSi₂(111)", "note": "None up to 923 K in RPBE. The cycles already deposit from 698 K in rev-vdW-DF2 (solid SiC) and 748 K in optB88-vdW (solid C), and only the favouring of that solid keeps this from counting. How much of it would form wasn't calculated. Any metal from the precursor by itself grows at this compound face's rates, though it would soon cover the face, so such growth may be false. The precursor's carbon has no sink in the model's main runs, so any that stays shuts the face, and limits the growth by assumption. A lack of deposition by the precursor alone, or a window's upper end, is therefore no sign that it's stable. In the other limit, if its carbon can also become graphite with no barrier, which may be too easy, the precursor alone first goes on depositing at 550 °C in rev-vdW-DF2. Only bare C atoms and chains become graphite, so any other fragments can jam the face, and delay that by over 100 K. At 200 °C in rev-vdW-DF2; 200 °C in r²SCAN+rVV10, where no growth is given, Ni starts to deposit within 200 more cycles, though perhaps not as the pure film. A functional was run so long at one temperature at most, so growth may start late at others too. In rev-vdW-DF2 at 350 °C a dose converts or removes nearly all of the main solid in the one layer within reach, so with a deeper reach it might go on.", "rev-vdW-DF2": 898.0, "r²SCAN+rVV10": 623.0, "optB88-vdW": 898.0}, {"member": "δ-Ni₂Si(100)", "note": "None up to 923 K in rev-vdW-DF2, r²SCAN+rVV10, optB88-vdW and RPBE. Any metal from the precursor by itself grows at this compound face's rates, though it would soon cover the face, so such growth may be false. As the precursor lands, a ligand already lets go of much of its hold on the metal, so its binding includes that, and its first barriers aren't those of the whole molecule. Whether a search finds such a form is partly chance, and can make similar precursors' binding differ by over 2 eV. The precursor's carbon has no sink in the model's main runs, so any that stays shuts the face, and limits the growth by assumption. A lack of deposition by the precursor alone, or a window's upper end, is therefore no sign that it's stable. In the other limit, if its carbon can also become graphite with no barrier, which may be too easy, the precursor alone first goes on depositing at 475 °C in rev-vdW-DF2. Only bare C atoms and chains become graphite, so any other fragments can jam the face, and delay that by over 100 K. Near or below the simulated amounts of Si*, DFT's layers rebuild the face or react, so their saturation is unsure, and a real face may go on reacting."}]}, {"quantity": "the lowest temperature at which the precursor by itself goes on depositing its metal, or a carbide, nitride, oxide or phosphide of it, in K", "methods_and_checks": ["Our own mean-field simulations of thermal ALD on one face of the film, every 25 °C from 50 to 650 °C, with rate constants from plane-wave DFT: rev-vdW-DF2's structures and vibrations, and each functional's single points. Doses are 10 Pa of the precursor for 2 s and 100 Pa of each co-reactant for 10 s. optB88-vdW is close kin to rev-vdW-DF2, and RPBE has no dispersion, which can give a molecule a false barrier to landing. The model has only the film's own surface and buries free carbon only where a quantity says so, so it can miss the decomposition that ends a real window. It assumes that by-products never return, so that an uphill cycle can run, that a dose of Si or B limits itself, and that just one layer of a compound film can react in a cycle, and mixes freely. It also assumes that H and a co-reactant's own species don't crowd the precursor's, though in DFT's layers they do. Many windows rest on that, so a note gives rev-vdW-DF2's value with shared crowding where it differs. Each cycle has its own list of steps, whose choice can change a carbon-bearing precursor's growth hundreds of times, and decide whether there is any. A full layer can jam, since a step's products need their whole size in it, which can give a false lack of growth. Growth can be very sensitive to those sizes: making one residue 7% smaller cut one cycle's a hundredfold, and giving fragments that differ only in H their own sizes, in place of one, moved some onsets by over 200 K, in several functionals alike. Growth counts as the film's where it's near its composition, the precursor doesn't go on depositing with its residues, and no one foreign solid stays favoured, with over one atom a nm² of its foreign elements on the face, through all the doses (in unlimited growth, the precursor's) of the last cycle, or of most of the last ones where they swing. One usually is after some dose, so a real film may be impure. Growth doesn't count as self-limited where a longer dose of the precursor, or of a co-reactant with Al or Zn, was found to raise the deposit steeply, to several layers. All four functionals put every checked deposition from a halide, a carbonyl or RuO4 too far uphill, by about half of its enthalpy's mean size, so a lack of growth, or etching, may be false even where they agree. This model missed our pass mark against published processes (70% of each outcome right, and temperatures within 50 K, better than guessing their median and 75% in order). So did an earlier version, whose cases guided its changes. It ran at its own doses, on flat faces, and is fitted to no case, but wasn't built blind to any. Growth counted, self-limited or not, at any temperature that the paper tried, unless one foreign solid stayed favoured. The figures are rev-vdW-DF2's. Its new cases are too few for a pass. Of 6 processes that grew the metal, it grew it in 3, but all of those are just old cases with one more dose. In 6 that grew an oxide or a nitride, it grew no metal, but nothing else either. For 7 precursors, its temperatures of decomposition were a mean 219 K from the published ones (42% of the absolute temperature; +162 K with its sign), or 120 K (23%; +40 K) if their carbon can become graphite, against 85 K for guessing their median. Many of the published ones are only upper bounds, and one is disputed. On the old cases, which are no test of the changes, it grew the metal in 19 of the 24 that did (RPBE in 4, and rev-vdW-DF2 in 2 if every adsorbate crowds every other), and wrongly in 3 of the 11 that didn't. It was off by 78 K (16%; +58 K) in 18 lowest reported temperatures of growth, against 47 K for guessing, and by 267 K (50%; +255 K) in 8 of decomposition, or 126 K (24%; +37 K) with graphite, against 86 K. Temperatures outside 50 to 650 °C count as those ends, and without graphite 9 of the 15 precursors didn't decompose below 650 °C. Most of the processes that grew the metal burn the ligands of Ru, Rh or Ir, and none confirms the model's growth from a chloride, or of a silicide or an aluminide. The model also missed our pass mark on published processes for Co, Cu, Ni, Pt, W and four nitrides, with no silicide or aluminide among them. They were listed beforehand, but the model was then changed after runs on closely related cycles, and a few weren't calculated. In rev-vdW-DF2 it grew the metal in 13 of 15 that did (7 if every adsorbate crowds every other, and 4 in RPBE), though two of those were only a Cu precursor's own decomposition. The count stayed at 13 until more of nitrogen's steps were added, which made it 14, but that came after these results had been seen, so the gain is no test. It grew the metal in just 2 of 12 more that had been set aside as poorer tests. It grew a conducting nitride in 2 of 10 that did, and only from 450 °C. Of 28 that gave an oxide, another nitride or nothing, it wrongly grew the conductor in 11 (4 with that crowding), and nothing in 14. With O₂ or O₃ as the only co-reactant, all 12 processes of Co, Cu, Ni and W really gave oxides, but it gave the metal in 7. It was off by a mean 122 K (23% of the absolute temperature; +89 K with its sign) in 11 lowest reported temperatures of growth, most of all on the nitrides, against 79 K for guessing their median. In 11 temperatures of decomposition, many only bounds and none on Cu or Ni, it was off by 264 K (51%; +264 K), or 135 K (26%; +84 K) with graphite, against 66 K. Those figures count as 650 °C the 2 that didn't grow below that, and the 7 that didn't decompose (1 with graphite)."], "members": [{"member": "NiSi(010)", "note": "With shared crowding, 598 K. Any metal from the precursor by itself grows at this compound face's rates, though it would soon cover the face, so such growth may be false. As the precursor lands, a ligand already lets go of much of its hold on the metal, so its binding includes that, and its first barriers aren't those of the whole molecule. Whether a search finds such a form is partly chance, and can make similar precursors' binding differ by over 2 eV. The precursor's carbon has no sink in the model's main runs, so any that stays shuts the face, and limits the growth by assumption. A lack of deposition by the precursor alone, or a window's upper end, is therefore no sign that it's stable. In the other limit, if its carbon can also become graphite with no barrier, which may be too easy, the precursor alone first goes on depositing at 175 °C in rev-vdW-DF2. Only bare C atoms and chains become graphite, so any other fragments can jam the face, and delay that by over 100 K. Near or below the simulated amounts of Ni*, DFT's layers rebuild the face or react, so their saturation is unsure, and a real face may go on reacting.", "rev-vdW-DF2": 798.0, "r²SCAN+rVV10": 873.0, "optB88-vdW": 773.0, "RPBE": 548.0}, {"member": "NiSi(111)", "note": "No temperature can be given in rev-vdW-DF2, r²SCAN+rVV10, optB88-vdW and RPBE. The precursor's carbon has no sink in the model's main runs, so any that stays shuts the face, and limits the growth by assumption. A lack of deposition by the precursor alone, or a window's upper end, is therefore no sign that it's stable. In the other limit, if its carbon can also become graphite with no barrier, which may be too easy, the precursor alone still stops up to 650 °C in rev-vdW-DF2. Other residues, or fragments that don't reach bare C, can still shut the face, so that is no sign of stability either."}, {"member": "NiSi₂(111)", "note": "No temperature can be given in RPBE. With shared crowding, 823 K. Any metal from the precursor by itself grows at this compound face's rates, though it would soon cover the face, so such growth may be false. The precursor's carbon has no sink in the model's main runs, so any that stays shuts the face, and limits the growth by assumption. A lack of deposition by the precursor alone, or a window's upper end, is therefore no sign that it's stable. In the other limit, if its carbon can also become graphite with no barrier, which may be too easy, the precursor alone first goes on depositing at 550 °C in rev-vdW-DF2. Only bare C atoms and chains become graphite, so any other fragments can jam the face, and delay that by over 100 K.", "rev-vdW-DF2": 873.0, "r²SCAN+rVV10": 898.0, "optB88-vdW": 873.0}, {"member": "δ-Ni₂Si(100)", "note": "No temperature can be given in rev-vdW-DF2, optB88-vdW and RPBE. With shared crowding, 673 K. Any metal from the precursor by itself grows at this compound face's rates, though it would soon cover the face, so such growth may be false. As the precursor lands, a ligand already lets go of much of its hold on the metal, so its binding includes that, and its first barriers aren't those of the whole molecule. Whether a search finds such a form is partly chance, and can make similar precursors' binding differ by over 2 eV. The precursor's carbon has no sink in the model's main runs, so any that stays shuts the face, and limits the growth by assumption. A lack of deposition by the precursor alone, or a window's upper end, is therefore no sign that it's stable. In the other limit, if its carbon can also become graphite with no barrier, which may be too easy, the precursor alone first goes on depositing at 475 °C in rev-vdW-DF2. Only bare C atoms and chains become graphite, so any other fragments can jam the face, and delay that by over 100 K.", "r²SCAN+rVV10": 873.0}], "agreement": {"margin": 25.0, "all methods but RPBE": {"on_each_member's_sign": {"agree": 2, "disagree": 0}, "on_each_pair's_order": {"agree": 0, "disagree": 0, "too_close_to_tell": 1}}, "all methods": {"on_each_member's_sign": {"agree": 2, "disagree": 0}, "on_each_pair's_order": {"agree": 0, "disagree": 0, "too_close_to_tell": 1}}, "rev-vdW-DF2 against r²SCAN+rVV10": {"on_each_member's_sign": {"agree": 2, "disagree": 0}, "on_each_pair's_order": {"agree": 0, "disagree": 0, "too_close_to_tell": 1}, "mean_difference": -50.0, "mean_absolute_difference_as_percent_of_the_mean_size": 5.6, "mean_absolute_difference_in_changes_between_members_as_percent_of_their_mean_size": null}, "optB88-vdW against r²SCAN+rVV10": {"on_each_member's_sign": {"agree": 2, "disagree": 0}, "on_each_pair's_order": {"agree": 0, "disagree": 0, "too_close_to_tell": 1}, "mean_difference": -62.5, "mean_absolute_difference_as_percent_of_the_mean_size": 7.1, "mean_absolute_difference_in_changes_between_members_as_percent_of_their_mean_size": null}}}, {"quantity": "the lowest temperature at which one dose of the precursor by itself leaves a C atom a nm² in broken ligands, in K", "methods_and_checks": ["Our own mean-field simulations of thermal ALD on one face of the film, every 25 °C from 50 to 650 °C, with rate constants from plane-wave DFT: rev-vdW-DF2's structures and vibrations, and each functional's single points. Doses are 10 Pa of the precursor for 2 s and 100 Pa of each co-reactant for 10 s. optB88-vdW is close kin to rev-vdW-DF2, and RPBE has no dispersion, which can give a molecule a false barrier to landing. The model has only the film's own surface and buries free carbon only where a quantity says so, so it can miss the decomposition that ends a real window. It assumes that by-products never return, so that an uphill cycle can run, that a dose of Si or B limits itself, and that just one layer of a compound film can react in a cycle, and mixes freely. It also assumes that H and a co-reactant's own species don't crowd the precursor's, though in DFT's layers they do. Many windows rest on that, so a note gives rev-vdW-DF2's value with shared crowding where it differs. Each cycle has its own list of steps, whose choice can change a carbon-bearing precursor's growth hundreds of times, and decide whether there is any. A full layer can jam, since a step's products need their whole size in it, which can give a false lack of growth. Growth can be very sensitive to those sizes: making one residue 7% smaller cut one cycle's a hundredfold, and giving fragments that differ only in H their own sizes, in place of one, moved some onsets by over 200 K, in several functionals alike. Growth counts as the film's where it's near its composition, the precursor doesn't go on depositing with its residues, and no one foreign solid stays favoured, with over one atom a nm² of its foreign elements on the face, through all the doses (in unlimited growth, the precursor's) of the last cycle, or of most of the last ones where they swing. One usually is after some dose, so a real film may be impure. Growth doesn't count as self-limited where a longer dose of the precursor, or of a co-reactant with Al or Zn, was found to raise the deposit steeply, to several layers. All four functionals put every checked deposition from a halide, a carbonyl or RuO4 too far uphill, by about half of its enthalpy's mean size, so a lack of growth, or etching, may be false even where they agree. This model missed our pass mark against published processes (70% of each outcome right, and temperatures within 50 K, better than guessing their median and 75% in order). So did an earlier version, whose cases guided its changes. It ran at its own doses, on flat faces, and is fitted to no case, but wasn't built blind to any. Growth counted, self-limited or not, at any temperature that the paper tried, unless one foreign solid stayed favoured. The figures are rev-vdW-DF2's. Its new cases are too few for a pass. Of 6 processes that grew the metal, it grew it in 3, but all of those are just old cases with one more dose. In 6 that grew an oxide or a nitride, it grew no metal, but nothing else either. For 7 precursors, its temperatures of decomposition were a mean 219 K from the published ones (42% of the absolute temperature; +162 K with its sign), or 120 K (23%; +40 K) if their carbon can become graphite, against 85 K for guessing their median. Many of the published ones are only upper bounds, and one is disputed. On the old cases, which are no test of the changes, it grew the metal in 19 of the 24 that did (RPBE in 4, and rev-vdW-DF2 in 2 if every adsorbate crowds every other), and wrongly in 3 of the 11 that didn't. It was off by 78 K (16%; +58 K) in 18 lowest reported temperatures of growth, against 47 K for guessing, and by 267 K (50%; +255 K) in 8 of decomposition, or 126 K (24%; +37 K) with graphite, against 86 K. Temperatures outside 50 to 650 °C count as those ends, and without graphite 9 of the 15 precursors didn't decompose below 650 °C. Most of the processes that grew the metal burn the ligands of Ru, Rh or Ir, and none confirms the model's growth from a chloride, or of a silicide or an aluminide. The model also missed our pass mark on published processes for Co, Cu, Ni, Pt, W and four nitrides, with no silicide or aluminide among them. They were listed beforehand, but the model was then changed after runs on closely related cycles, and a few weren't calculated. In rev-vdW-DF2 it grew the metal in 13 of 15 that did (7 if every adsorbate crowds every other, and 4 in RPBE), though two of those were only a Cu precursor's own decomposition. The count stayed at 13 until more of nitrogen's steps were added, which made it 14, but that came after these results had been seen, so the gain is no test. It grew the metal in just 2 of 12 more that had been set aside as poorer tests. It grew a conducting nitride in 2 of 10 that did, and only from 450 °C. Of 28 that gave an oxide, another nitride or nothing, it wrongly grew the conductor in 11 (4 with that crowding), and nothing in 14. With O₂ or O₃ as the only co-reactant, all 12 processes of Co, Cu, Ni and W really gave oxides, but it gave the metal in 7. It was off by a mean 122 K (23% of the absolute temperature; +89 K with its sign) in 11 lowest reported temperatures of growth, most of all on the nitrides, against 79 K for guessing their median. In 11 temperatures of decomposition, many only bounds and none on Cu or Ni, it was off by 264 K (51%; +264 K), or 135 K (26%; +84 K) with graphite, against 66 K. Those figures count as 650 °C the 2 that didn't grow below that, and the 7 that didn't decompose (1 with graphite)."], "members": [{"member": "NiSi(010)", "note": "Perhaps lower in rev-vdW-DF2, r²SCAN+rVV10, optB88-vdW and RPBE. With shared crowding, 348 K. Any metal from the precursor by itself grows at this compound face's rates, though it would soon cover the face, so such growth may be false. As the precursor lands, a ligand already lets go of much of its hold on the metal, so its binding includes that, and its first barriers aren't those of the whole molecule. Whether a search finds such a form is partly chance, and can make similar precursors' binding differ by over 2 eV. The precursor's carbon has no sink in the model's main runs, so any that stays shuts the face, and limits the growth by assumption. A lack of deposition by the precursor alone, or a window's upper end, is therefore no sign that it's stable. In the other limit, if its carbon can also become graphite with no barrier, which may be too easy, the precursor alone first goes on depositing at 175 °C in rev-vdW-DF2. Only bare C atoms and chains become graphite, so any other fragments can jam the face, and delay that by over 100 K. Near or below the simulated amounts of Ni*, DFT's layers rebuild the face or react, so their saturation is unsure, and a real face may go on reacting.", "rev-vdW-DF2": 323.0, "r²SCAN+rVV10": 323.0, "optB88-vdW": 323.0, "RPBE": 323.0}, {"member": "NiSi(111)", "note": "Perhaps lower in rev-vdW-DF2, r²SCAN+rVV10 and optB88-vdW. With shared crowding, 473 K. The precursor's carbon has no sink in the model's main runs, so any that stays shuts the face, and limits the growth by assumption. A lack of deposition by the precursor alone, or a window's upper end, is therefore no sign that it's stable. In the other limit, if its carbon can also become graphite with no barrier, which may be too easy, the precursor alone still stops up to 650 °C in rev-vdW-DF2. Other residues, or fragments that don't reach bare C, can still shut the face, so that is no sign of stability either.", "rev-vdW-DF2": 323.0, "r²SCAN+rVV10": 323.0, "optB88-vdW": 323.0, "RPBE": 448.0}, {"member": "NiSi₂(111)", "note": "Perhaps lower in rev-vdW-DF2, r²SCAN+rVV10, optB88-vdW and RPBE. With shared crowding, 448 K. Any metal from the precursor by itself grows at this compound face's rates, though it would soon cover the face, so such growth may be false. The precursor's carbon has no sink in the model's main runs, so any that stays shuts the face, and limits the growth by assumption. A lack of deposition by the precursor alone, or a window's upper end, is therefore no sign that it's stable. In the other limit, if its carbon can also become graphite with no barrier, which may be too easy, the precursor alone first goes on depositing at 550 °C in rev-vdW-DF2. Only bare C atoms and chains become graphite, so any other fragments can jam the face, and delay that by over 100 K.", "rev-vdW-DF2": 323.0, "r²SCAN+rVV10": 323.0, "optB88-vdW": 323.0, "RPBE": 323.0}, {"member": "δ-Ni₂Si(100)", "note": "Perhaps lower in rev-vdW-DF2, r²SCAN+rVV10, optB88-vdW and RPBE. Any metal from the precursor by itself grows at this compound face's rates, though it would soon cover the face, so such growth may be false. As the precursor lands, a ligand already lets go of much of its hold on the metal, so its binding includes that, and its first barriers aren't those of the whole molecule. Whether a search finds such a form is partly chance, and can make similar precursors' binding differ by over 2 eV. The precursor's carbon has no sink in the model's main runs, so any that stays shuts the face, and limits the growth by assumption. A lack of deposition by the precursor alone, or a window's upper end, is therefore no sign that it's stable. In the other limit, if its carbon can also become graphite with no barrier, which may be too easy, the precursor alone first goes on depositing at 475 °C in rev-vdW-DF2. Only bare C atoms and chains become graphite, so any other fragments can jam the face, and delay that by over 100 K.", "rev-vdW-DF2": 323.0, "r²SCAN+rVV10": 323.0, "optB88-vdW": 323.0, "RPBE": 323.0}], "agreement": {"margin": 25.0, "all methods but RPBE": {"on_each_member's_sign": {"agree": 4, "disagree": 0}, "on_each_pair's_order": {"agree": 0, "disagree": 0, "too_close_to_tell": 6}}, "all methods": {"on_each_member's_sign": {"agree": 4, "disagree": 0}, "on_each_pair's_order": {"agree": 0, "disagree": 0, "too_close_to_tell": 6}}, "r²SCAN+rVV10 against rev-vdW-DF2": {"on_each_member's_sign": {"agree": 4, "disagree": 0}, "on_each_pair's_order": {"agree": 0, "disagree": 0, "too_close_to_tell": 6}, "mean_difference": 0.0, "mean_absolute_difference_as_percent_of_the_mean_size": 0.0, "mean_absolute_difference_in_changes_between_members_as_percent_of_their_mean_size": null}, "optB88-vdW against rev-vdW-DF2": {"on_each_member's_sign": {"agree": 4, "disagree": 0}, "on_each_pair's_order": {"agree": 0, "disagree": 0, "too_close_to_tell": 6}, "mean_difference": 0.0, "mean_absolute_difference_as_percent_of_the_mean_size": 0.0, "mean_absolute_difference_in_changes_between_members_as_percent_of_their_mean_size": null}, "RPBE against rev-vdW-DF2": {"on_each_member's_sign": {"agree": 4, "disagree": 0}, "on_each_pair's_order": {"agree": 0, "disagree": 0, "too_close_to_tell": 6}, "mean_difference": 31.2, "mean_absolute_difference_as_percent_of_the_mean_size": 9.7, "mean_absolute_difference_in_changes_between_members_as_percent_of_their_mean_size": null}}}, {"quantity": "the lowest temperature at which the precursor by itself goes on depositing if its carbon can also become graphite with no barrier, in K", "methods_and_checks": ["Our own mean-field simulations of thermal ALD on one face of the film, every 25 °C from 50 to 650 °C, with rate constants from plane-wave DFT: rev-vdW-DF2's structures and vibrations, and each functional's single points. Doses are 10 Pa of the precursor for 2 s and 100 Pa of each co-reactant for 10 s. optB88-vdW is close kin to rev-vdW-DF2, and RPBE has no dispersion, which can give a molecule a false barrier to landing. The model has only the film's own surface and buries free carbon only where a quantity says so, so it can miss the decomposition that ends a real window. It assumes that by-products never return, so that an uphill cycle can run, that a dose of Si or B limits itself, and that just one layer of a compound film can react in a cycle, and mixes freely. It also assumes that H and a co-reactant's own species don't crowd the precursor's, though in DFT's layers they do. Many windows rest on that, so a note gives rev-vdW-DF2's value with shared crowding where it differs. Each cycle has its own list of steps, whose choice can change a carbon-bearing precursor's growth hundreds of times, and decide whether there is any. A full layer can jam, since a step's products need their whole size in it, which can give a false lack of growth. Growth can be very sensitive to those sizes: making one residue 7% smaller cut one cycle's a hundredfold, and giving fragments that differ only in H their own sizes, in place of one, moved some onsets by over 200 K, in several functionals alike. Growth counts as the film's where it's near its composition, the precursor doesn't go on depositing with its residues, and no one foreign solid stays favoured, with over one atom a nm² of its foreign elements on the face, through all the doses (in unlimited growth, the precursor's) of the last cycle, or of most of the last ones where they swing. One usually is after some dose, so a real film may be impure. Growth doesn't count as self-limited where a longer dose of the precursor, or of a co-reactant with Al or Zn, was found to raise the deposit steeply, to several layers. All four functionals put every checked deposition from a halide, a carbonyl or RuO4 too far uphill, by about half of its enthalpy's mean size, so a lack of growth, or etching, may be false even where they agree. This model missed our pass mark against published processes (70% of each outcome right, and temperatures within 50 K, better than guessing their median and 75% in order). So did an earlier version, whose cases guided its changes. It ran at its own doses, on flat faces, and is fitted to no case, but wasn't built blind to any. Growth counted, self-limited or not, at any temperature that the paper tried, unless one foreign solid stayed favoured. The figures are rev-vdW-DF2's. Its new cases are too few for a pass. Of 6 processes that grew the metal, it grew it in 3, but all of those are just old cases with one more dose. In 6 that grew an oxide or a nitride, it grew no metal, but nothing else either. For 7 precursors, its temperatures of decomposition were a mean 219 K from the published ones (42% of the absolute temperature; +162 K with its sign), or 120 K (23%; +40 K) if their carbon can become graphite, against 85 K for guessing their median. Many of the published ones are only upper bounds, and one is disputed. On the old cases, which are no test of the changes, it grew the metal in 19 of the 24 that did (RPBE in 4, and rev-vdW-DF2 in 2 if every adsorbate crowds every other), and wrongly in 3 of the 11 that didn't. It was off by 78 K (16%; +58 K) in 18 lowest reported temperatures of growth, against 47 K for guessing, and by 267 K (50%; +255 K) in 8 of decomposition, or 126 K (24%; +37 K) with graphite, against 86 K. Temperatures outside 50 to 650 °C count as those ends, and without graphite 9 of the 15 precursors didn't decompose below 650 °C. Most of the processes that grew the metal burn the ligands of Ru, Rh or Ir, and none confirms the model's growth from a chloride, or of a silicide or an aluminide. The model also missed our pass mark on published processes for Co, Cu, Ni, Pt, W and four nitrides, with no silicide or aluminide among them. They were listed beforehand, but the model was then changed after runs on closely related cycles, and a few weren't calculated. In rev-vdW-DF2 it grew the metal in 13 of 15 that did (7 if every adsorbate crowds every other, and 4 in RPBE), though two of those were only a Cu precursor's own decomposition. The count stayed at 13 until more of nitrogen's steps were added, which made it 14, but that came after these results had been seen, so the gain is no test. It grew the metal in just 2 of 12 more that had been set aside as poorer tests. It grew a conducting nitride in 2 of 10 that did, and only from 450 °C. Of 28 that gave an oxide, another nitride or nothing, it wrongly grew the conductor in 11 (4 with that crowding), and nothing in 14. With O₂ or O₃ as the only co-reactant, all 12 processes of Co, Cu, Ni and W really gave oxides, but it gave the metal in 7. It was off by a mean 122 K (23% of the absolute temperature; +89 K with its sign) in 11 lowest reported temperatures of growth, most of all on the nitrides, against 79 K for guessing their median. In 11 temperatures of decomposition, many only bounds and none on Cu or Ni, it was off by 264 K (51%; +264 K), or 135 K (26%; +84 K) with graphite, against 66 K. Those figures count as 650 °C the 2 that didn't grow below that, and the 7 that didn't decompose (1 with graphite)."], "members": [{"member": "NiSi(010)", "note": "With shared crowding, 523 K. Any metal from the precursor by itself grows at this compound face's rates, though it would soon cover the face, so such growth may be false. As the precursor lands, a ligand already lets go of much of its hold on the metal, so its binding includes that, and its first barriers aren't those of the whole molecule. Whether a search finds such a form is partly chance, and can make similar precursors' binding differ by over 2 eV. The precursor's carbon has no sink in the model's main runs, so any that stays shuts the face, and limits the growth by assumption. A lack of deposition by the precursor alone, or a window's upper end, is therefore no sign that it's stable. In the other limit, if its carbon can also become graphite with no barrier, which may be too easy, the precursor alone first goes on depositing at 175 °C in rev-vdW-DF2. Only bare C atoms and chains become graphite, so any other fragments can jam the face, and delay that by over 100 K. Near or below the simulated amounts of Ni*, DFT's layers rebuild the face or react, so their saturation is unsure, and a real face may go on reacting.", "rev-vdW-DF2": 448.0, "r²SCAN+rVV10": 473.0, "optB88-vdW": 473.0, "RPBE": 498.0}, {"member": "NiSi(111)", "note": "No temperature can be given in rev-vdW-DF2, r²SCAN+rVV10 and optB88-vdW. With shared crowding, 923 K. The precursor's carbon has no sink in the model's main runs, so any that stays shuts the face, and limits the growth by assumption. A lack of deposition by the precursor alone, or a window's upper end, is therefore no sign that it's stable. In the other limit, if its carbon can also become graphite with no barrier, which may be too easy, the precursor alone still stops up to 650 °C in rev-vdW-DF2. Other residues, or fragments that don't reach bare C, can still shut the face, so that is no sign of stability either.", "RPBE": 923.0}, {"member": "NiSi₂(111)", "note": "No temperature can be given in RPBE. Any metal from the precursor by itself grows at this compound face's rates, though it would soon cover the face, so such growth may be false. The precursor's carbon has no sink in the model's main runs, so any that stays shuts the face, and limits the growth by assumption. A lack of deposition by the precursor alone, or a window's upper end, is therefore no sign that it's stable. In the other limit, if its carbon can also become graphite with no barrier, which may be too easy, the precursor alone first goes on depositing at 550 °C in rev-vdW-DF2. Only bare C atoms and chains become graphite, so any other fragments can jam the face, and delay that by over 100 K.", "rev-vdW-DF2": 823.0, "r²SCAN+rVV10": 873.0, "optB88-vdW": 848.0}, {"member": "δ-Ni₂Si(100)", "note": "With shared crowding, 673 K. Any metal from the precursor by itself grows at this compound face's rates, though it would soon cover the face, so such growth may be false. As the precursor lands, a ligand already lets go of much of its hold on the metal, so its binding includes that, and its first barriers aren't those of the whole molecule. Whether a search finds such a form is partly chance, and can make similar precursors' binding differ by over 2 eV. The precursor's carbon has no sink in the model's main runs, so any that stays shuts the face, and limits the growth by assumption. A lack of deposition by the precursor alone, or a window's upper end, is therefore no sign that it's stable. In the other limit, if its carbon can also become graphite with no barrier, which may be too easy, the precursor alone first goes on depositing at 475 °C in rev-vdW-DF2. Only bare C atoms and chains become graphite, so any other fragments can jam the face, and delay that by over 100 K.", "rev-vdW-DF2": 748.0, "r²SCAN+rVV10": 773.0, "optB88-vdW": 748.0, "RPBE": 748.0}], "agreement": {"margin": 25.0, "all methods but RPBE": {"on_each_member's_sign": {"agree": 3, "disagree": 0}, "on_each_pair's_order": {"agree": 3, "disagree": 0}}, "all methods": {"on_each_member's_sign": {"agree": 3, "disagree": 0}, "on_each_pair's_order": {"agree": 3, "disagree": 0}}, "r²SCAN+rVV10 against rev-vdW-DF2": {"on_each_member's_sign": {"agree": 3, "disagree": 0}, "on_each_pair's_order": {"agree": 3, "disagree": 0}, "mean_difference": 33.3, "mean_absolute_difference_as_percent_of_the_mean_size": 5.0, "mean_absolute_difference_in_changes_between_members_as_percent_of_their_mean_size": 6.7}, "optB88-vdW against rev-vdW-DF2": {"on_each_member's_sign": {"agree": 3, "disagree": 0}, "on_each_pair's_order": {"agree": 3, "disagree": 0}, "mean_difference": 16.7, "mean_absolute_difference_as_percent_of_the_mean_size": 2.5, "mean_absolute_difference_in_changes_between_members_as_percent_of_their_mean_size": 6.7}, "RPBE against rev-vdW-DF2": {"on_each_member's_sign": {"agree": 2, "disagree": 0}, "on_each_pair's_order": {"agree": 1, "disagree": 0}, "mean_difference": 25.0, "mean_absolute_difference_as_percent_of_the_mean_size": 4.2, "mean_absolute_difference_in_changes_between_members_as_percent_of_their_mean_size": 16.7}}}, {"quantity": "the width of the film's window of self-limited growth up to 400 °C, in K (25 for each temperature in it)", "methods_and_checks": ["Our own mean-field simulations of thermal ALD on one face of the film, every 25 °C from 50 to 650 °C, with rate constants from plane-wave DFT: rev-vdW-DF2's structures and vibrations, and each functional's single points. Doses are 10 Pa of the precursor for 2 s and 100 Pa of each co-reactant for 10 s. optB88-vdW is close kin to rev-vdW-DF2, and RPBE has no dispersion, which can give a molecule a false barrier to landing. The model has only the film's own surface and buries free carbon only where a quantity says so, so it can miss the decomposition that ends a real window. It assumes that by-products never return, so that an uphill cycle can run, that a dose of Si or B limits itself, and that just one layer of a compound film can react in a cycle, and mixes freely. It also assumes that H and a co-reactant's own species don't crowd the precursor's, though in DFT's layers they do. Many windows rest on that, so a note gives rev-vdW-DF2's value with shared crowding where it differs. Each cycle has its own list of steps, whose choice can change a carbon-bearing precursor's growth hundreds of times, and decide whether there is any. A full layer can jam, since a step's products need their whole size in it, which can give a false lack of growth. Growth can be very sensitive to those sizes: making one residue 7% smaller cut one cycle's a hundredfold, and giving fragments that differ only in H their own sizes, in place of one, moved some onsets by over 200 K, in several functionals alike. Growth counts as the film's where it's near its composition, the precursor doesn't go on depositing with its residues, and no one foreign solid stays favoured, with over one atom a nm² of its foreign elements on the face, through all the doses (in unlimited growth, the precursor's) of the last cycle, or of most of the last ones where they swing. One usually is after some dose, so a real film may be impure. Growth doesn't count as self-limited where a longer dose of the precursor, or of a co-reactant with Al or Zn, was found to raise the deposit steeply, to several layers. All four functionals put every checked deposition from a halide, a carbonyl or RuO4 too far uphill, by about half of its enthalpy's mean size, so a lack of growth, or etching, may be false even where they agree. This model missed our pass mark against published processes (70% of each outcome right, and temperatures within 50 K, better than guessing their median and 75% in order). So did an earlier version, whose cases guided its changes. It ran at its own doses, on flat faces, and is fitted to no case, but wasn't built blind to any. Growth counted, self-limited or not, at any temperature that the paper tried, unless one foreign solid stayed favoured. The figures are rev-vdW-DF2's. Its new cases are too few for a pass. Of 6 processes that grew the metal, it grew it in 3, but all of those are just old cases with one more dose. In 6 that grew an oxide or a nitride, it grew no metal, but nothing else either. For 7 precursors, its temperatures of decomposition were a mean 219 K from the published ones (42% of the absolute temperature; +162 K with its sign), or 120 K (23%; +40 K) if their carbon can become graphite, against 85 K for guessing their median. Many of the published ones are only upper bounds, and one is disputed. On the old cases, which are no test of the changes, it grew the metal in 19 of the 24 that did (RPBE in 4, and rev-vdW-DF2 in 2 if every adsorbate crowds every other), and wrongly in 3 of the 11 that didn't. It was off by 78 K (16%; +58 K) in 18 lowest reported temperatures of growth, against 47 K for guessing, and by 267 K (50%; +255 K) in 8 of decomposition, or 126 K (24%; +37 K) with graphite, against 86 K. Temperatures outside 50 to 650 °C count as those ends, and without graphite 9 of the 15 precursors didn't decompose below 650 °C. Most of the processes that grew the metal burn the ligands of Ru, Rh or Ir, and none confirms the model's growth from a chloride, or of a silicide or an aluminide. The model also missed our pass mark on published processes for Co, Cu, Ni, Pt, W and four nitrides, with no silicide or aluminide among them. They were listed beforehand, but the model was then changed after runs on closely related cycles, and a few weren't calculated. In rev-vdW-DF2 it grew the metal in 13 of 15 that did (7 if every adsorbate crowds every other, and 4 in RPBE), though two of those were only a Cu precursor's own decomposition. The count stayed at 13 until more of nitrogen's steps were added, which made it 14, but that came after these results had been seen, so the gain is no test. It grew the metal in just 2 of 12 more that had been set aside as poorer tests. It grew a conducting nitride in 2 of 10 that did, and only from 450 °C. Of 28 that gave an oxide, another nitride or nothing, it wrongly grew the conductor in 11 (4 with that crowding), and nothing in 14. With O₂ or O₃ as the only co-reactant, all 12 processes of Co, Cu, Ni and W really gave oxides, but it gave the metal in 7. It was off by a mean 122 K (23% of the absolute temperature; +89 K with its sign) in 11 lowest reported temperatures of growth, most of all on the nitrides, against 79 K for guessing their median. In 11 temperatures of decomposition, many only bounds and none on Cu or Ni, it was off by 264 K (51%; +264 K), or 135 K (26%; +84 K) with graphite, against 66 K. Those figures count as 650 °C the 2 that didn't grow below that, and the 7 that didn't decompose (1 with graphite)."], "members": [{"member": "NiSi(010)", "note": "With shared crowding, 50 K. Any metal from the precursor by itself grows at this compound face's rates, though it would soon cover the face, so such growth may be false. As the precursor lands, a ligand already lets go of much of its hold on the metal, so its binding includes that, and its first barriers aren't those of the whole molecule. Whether a search finds such a form is partly chance, and can make similar precursors' binding differ by over 2 eV. The precursor's carbon has no sink in the model's main runs, so any that stays shuts the face, and limits the growth by assumption. A lack of deposition by the precursor alone, or a window's upper end, is therefore no sign that it's stable. In the other limit, if its carbon can also become graphite with no barrier, which may be too easy, the precursor alone first goes on depositing at 175 °C in rev-vdW-DF2. Only bare C atoms and chains become graphite, so any other fragments can jam the face, and delay that by over 100 K. Growth counts as self-limited at 550 to 575 °C in r²SCAN+rVV10; 475 °C in RPBE, though it's unlimited at a lower temperature. Only thresholds tell the two apart, so it may still rise in step with the dose. At 225 °C in optB88-vdW the cycles don't settle, but swing, and their mean is given. Such swings need the model's uniform layer, and may not be real. In rev-vdW-DF2 at 350 to 400 °C a dose converts or removes nearly all of the main solid in the one layer within reach, so with a deeper reach it might go on. Near or below the simulated amounts of Ni*, DFT's layers rebuild the face or react, so their saturation is unsure, and a real face may go on reacting.", "rev-vdW-DF2": 0.0, "r²SCAN+rVV10": 0.0, "optB88-vdW": 25.0, "RPBE": 0.0}, {"member": "NiSi(111)", "note": "The precursor's carbon has no sink in the model's main runs, so any that stays shuts the face, and limits the growth by assumption. A lack of deposition by the precursor alone, or a window's upper end, is therefore no sign that it's stable. In the other limit, if its carbon can also become graphite with no barrier, which may be too easy, the precursor alone still stops up to 650 °C in rev-vdW-DF2. Other residues, or fragments that don't reach bare C, can still shut the face, so that is no sign of stability either. ", "rev-vdW-DF2": 0.0, "r²SCAN+rVV10": 0.0, "optB88-vdW": 0.0, "RPBE": 0.0}, {"member": "NiSi₂(111)", "note": "Any metal from the precursor by itself grows at this compound face's rates, though it would soon cover the face, so such growth may be false. The precursor's carbon has no sink in the model's main runs, so any that stays shuts the face, and limits the growth by assumption. A lack of deposition by the precursor alone, or a window's upper end, is therefore no sign that it's stable. In the other limit, if its carbon can also become graphite with no barrier, which may be too easy, the precursor alone first goes on depositing at 550 °C in rev-vdW-DF2. Only bare C atoms and chains become graphite, so any other fragments can jam the face, and delay that by over 100 K. At 200 °C in rev-vdW-DF2; 200 °C in r²SCAN+rVV10, where no growth is given, Ni starts to deposit within 200 more cycles, though perhaps not as the pure film. A functional was run so long at one temperature at most, so growth may start late at others too. In rev-vdW-DF2 at 350 °C a dose converts or removes nearly all of the main solid in the one layer within reach, so with a deeper reach it might go on.", "rev-vdW-DF2": 0.0, "r²SCAN+rVV10": 75.0, "optB88-vdW": 0.0, "RPBE": 0.0}, {"member": "δ-Ni₂Si(100)", "note": "Any metal from the precursor by itself grows at this compound face's rates, though it would soon cover the face, so such growth may be false. As the precursor lands, a ligand already lets go of much of its hold on the metal, so its binding includes that, and its first barriers aren't those of the whole molecule. Whether a search finds such a form is partly chance, and can make similar precursors' binding differ by over 2 eV. The precursor's carbon has no sink in the model's main runs, so any that stays shuts the face, and limits the growth by assumption. A lack of deposition by the precursor alone, or a window's upper end, is therefore no sign that it's stable. In the other limit, if its carbon can also become graphite with no barrier, which may be too easy, the precursor alone first goes on depositing at 475 °C in rev-vdW-DF2. Only bare C atoms and chains become graphite, so any other fragments can jam the face, and delay that by over 100 K. Near or below the simulated amounts of Si*, DFT's layers rebuild the face or react, so their saturation is unsure, and a real face may go on reacting.", "rev-vdW-DF2": 0.0, "r²SCAN+rVV10": 0.0, "optB88-vdW": 0.0, "RPBE": 0.0}], "agreement": {"margin": 25.0, "all methods but RPBE": {"on_each_member's_sign": {"agree": 0, "disagree": 0, "too_close_to_tell": 4}, "on_each_pair's_order": {"agree": 0, "disagree": 0, "too_close_to_tell": 6}}, "all methods": {"on_each_member's_sign": {"agree": 0, "disagree": 0, "too_close_to_tell": 4}, "on_each_pair's_order": {"agree": 0, "disagree": 0, "too_close_to_tell": 6}}, "r²SCAN+rVV10 against rev-vdW-DF2": {"on_each_member's_sign": {"agree": 0, "disagree": 0, "too_close_to_tell": 4}, "on_each_pair's_order": {"agree": 0, "disagree": 0, "too_close_to_tell": 6}, "mean_difference": 18.8, "mean_absolute_difference_as_percent_of_the_mean_size": null, "mean_absolute_difference_in_changes_between_members_as_percent_of_their_mean_size": null}, "optB88-vdW against rev-vdW-DF2": {"on_each_member's_sign": {"agree": 0, "disagree": 0, "too_close_to_tell": 4}, "on_each_pair's_order": {"agree": 0, "disagree": 0, "too_close_to_tell": 6}, "mean_difference": 6.25, "mean_absolute_difference_as_percent_of_the_mean_size": null, "mean_absolute_difference_in_changes_between_members_as_percent_of_their_mean_size": null}, "RPBE against rev-vdW-DF2": {"on_each_member's_sign": {"agree": 0, "disagree": 0, "too_close_to_tell": 4}, "on_each_pair's_order": {"agree": 0, "disagree": 0, "too_close_to_tell": 6}, "mean_difference": 0.0, "mean_absolute_difference_as_percent_of_the_mean_size": null, "mean_absolute_difference_in_changes_between_members_as_percent_of_their_mean_size": null}}}]}